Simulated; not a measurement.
{"property": "nucleation of a metal on a surface: a small cluster, flat against heaped", "metal": "Bi", "atoms": 3, "substrate": "bare monoclinic HfO₂(-111)", "series": ["Bi clusters on bare monoclinic HfO₂(-111), by the number of atoms", "Clusters of 3 atoms on bare monoclinic HfO₂(-111), by the metal", "Clusters of 3 Bi atoms, by the substrate"], "slab": "The slab was cut from the bulk crystal, with 3 trilayers, of which the lowest is held. Its back is bare and relaxed. Its cell has 108 atoms.", "method": "Plane-wave PAW DFT, with a dipole correction, a 2×2 k-mesh and 0.03 eV of Gaussian smearing, from which the energies are extrapolated to none. r²SCAN+rVV10 (cutoff 570 eV) chose the structures. PBEsol (510 eV) and rev-vdW-DF2 (510 eV) relaxed those again wherever they give a value, with no wider search. All are on r²SCAN+rVV10's lattice. In the DFT code each final energy had a search for lower electronic states with collinear spins, which doesn't try every magnetic order. There is no spin–orbit, zero-point or thermal term, and no vibrations were calculated. The free atom is in each method's lowest state, which needn't be the real atom's.", "search": "The learned potentials PET-MAD-S v1.6.0 and PET-OMat-S v1.0.0 (with D3) and a third one relaxed 390 random, grown and altered starts, and any that split or came within 4.3 Å of its periodic image was dropped. r²SCAN+rVV10 at 450 eV on a 1×1 k-mesh shifted off Γ began to relax 17 of their low structures, and went on with 8, of which 2 had the full settings. A potential also chose some of the relaxations' steps, but every structure here ends on DFT's own forces (at most 0.06 eV/Å, or 0.08 in the other relaxed methods). In PBEsol the lone adatom is a lower one, at another site or spin than the one that is printed, from a separate search for its diffusion in the same cell. The clusters had no such search, so that is left out of the agreement on the binding's sign.", "definitions": "A cluster is heaped if an atom sits on top of others, or stands over 1.2 Å above one and clearly further from the slab, so an upright one counts. Any other is called flat, and can be tilted, puckered or even three-dimensional. Either may be a saddle. One under which a bond of the slab has parted counts apart, as reacted. Reactions, alloying and defects weren't searched for. But for their difference, the energies are of the lower of flat and heaped, and a positive binding is a gain.", "known_errors": "This method missed our own marks against measurements. In r²SCAN+rVV10, dimers' binding on metals had a median error of 47% (0.09 eV; always guessing the measured median gives 34%), too strong in 6 of 14, with the right sign in 10 of 11 changes over 0.1 eV. Lone atoms' binding, nearly all on metals, had a median error of 26% (0.53 eV; always guessing the measured median gives 15%), too strong in 21 of 26, with the right sign in 48 of 62 changes over 0.1 eV. Whether the flat cluster of six is the lower gave the observed wetting in 50 of 59 pairs, and wrongly said 'wets' in 9 and 'does not wet' in 0, while guessing that metals alone are wetted gets 50. No nitride, silica or passivated face was among these. A search of twice the effort from another seed, on 25 random pairs of this sort, ended over 0.1 eV lower for 8 of 129 structures and as much higher for 1 (by at most 1.2 eV, or 11% of that one's binding against free atoms). It found 6 forms that the first hadn't, and missed 3. With a denser mesh (and a metal one layer thicker) or a wider sheet, the binding per atom of 12 clusters of four against free atoms moved by at most 0.09 eV (2%). Heaped less flat moved by at most 0.11 eV (10% of its mean size), but for one case whose new search missed the lowest heap, by 2.0 eV.", "energies_eV": {"heaped less flat, for the whole cluster (positive if flat is lower)": {"r²SCAN+rVV10": 1.3, "PBEsol": 1.3, "rev-vdW-DF2": 1.22}, "binding per atom, against lone adatoms": {"r²SCAN+rVV10": 1.14, "PBEsol": 1.24, "rev-vdW-DF2": 1.22}, "binding of the last atom, against a lone adatom": {"r²SCAN+rVV10": 1.72, "PBEsol": 1.79, "rev-vdW-DF2": 1.72}, "binding per atom, against free atoms": {"r²SCAN+rVV10": 2.1, "PBEsol": 2.34, "rev-vdW-DF2": 2.29}}, "agreement_on_the_sign": {"heaped less flat, for the whole cluster (positive if flat is lower)": "all 3 methods agree", "binding per atom, against lone adatoms": "all 2 methods agree"}, "changes_of_form": ["Of the heaped structures that r²SCAN+rVV10 followed, 6 became flat. So the one that is given may be barely stable, or a saddle."], "structures_in_r²SCAN+rVV10": {"surface_cell_ang": [[11.87, 0.0], [-4.94, 11.03]], "flat": {"shape": "planar", "raised_atoms": 0, "distances_between_neighbours_ang": [2.92, 2.95, 2.97], "each_atom's_nearest_in_the_slab_ang": ["Hf 3.37", "Hf 3.28", "O 2.21"], "heights_over_the_clean_slab's_highest_atom_but_H_ang": [2.23, 1.85, 2.11], "largest_move_of_a_slab_atom_but_H_ang": 0.23, "bader_charge_e": 0.16, "atoms'_Hirshfeld_moments_muB": [0.4, 0.3, -0.1], "moment_of_the_cell_muB": 1.0, "highest_filled_and_lowest_empty_level_on_the_mesh_from_the_vacuum_eV": [-4.75, -3.76], "binding_within_the_cluster_lifted_off_and_frozen_eV": 4.34, "binding_of_that_frozen_cluster_to_the_slab_eV": 1.97, "distance_to_its_periodic_image_ang": 9.1, "atoms_from_its_middle_ang": ["Bi -1.62 -0.45 0.16", "Bi 1.17 -1.21 -0.21", "Bi 0.45 1.66 0.05"], "nearest_slab_atoms_ang": ["O 0.19 2.35 -2.03", "Hf 1.19 -1.85 -3.42", "Hf -1.96 -0.65 -3.18", "O 3.16 -2.32 -2.70"]}, "heaped": {"shape": "planar", "raised_atoms": 1, "distances_between_neighbours_ang": [2.81, 2.89], "each_atom's_nearest_in_the_slab_ang": ["O 2.16", "O 3.90", "O 3.07, O 3.17, Hf 3.20, Hf 3.40"], "heights_over_the_clean_slab's_highest_atom_but_H_ang": [2.09, 3.41, 1.5], "largest_move_of_a_slab_atom_but_H_ang": 0.31, "bader_charge_e": 0.14, "atoms'_Hirshfeld_moments_muB": [0.1, -0.1, 0.7], "moment_of_the_cell_muB": 1.0, "highest_filled_and_lowest_empty_level_on_the_mesh_from_the_vacuum_eV": [-4.71, -3.74], "binding_within_the_cluster_lifted_off_and_frozen_eV": 3.41, "binding_of_that_frozen_cluster_to_the_slab_eV": 1.6, "distance_to_its_periodic_image_ang": 8.5, "atoms_from_its_middle_ang": ["Bi -0.33 -2.35 -0.24", "Bi 0.10 0.09 1.08", "Bi 0.23 2.26 -0.84"], "nearest_slab_atoms_ang": ["O -0.36 -1.76 -2.32", "O 0.08 3.10 -3.78", "O -0.69 0.72 -3.45", "Hf 1.29 1.29 -3.70"]}}, "lone_adatom": {"binding_against_the_free_atom_eV": {"r²SCAN+rVV10": 0.96, "PBEsol": 1.1, "rev-vdW-DF2": 1.07}, "in_r²SCAN+rVV10": {"each_atom's_nearest_in_the_slab_ang": ["O 2.22"], "heights_over_the_clean_slab's_highest_atom_but_H_ang": [1.43], "largest_move_of_a_slab_atom_but_H_ang": 0.37, "bader_charge_e": 0.14, "atoms'_Hirshfeld_moments_muB": [0.8], "moment_of_the_cell_muB": 1.0, "highest_filled_and_lowest_empty_level_on_the_mesh_from_the_vacuum_eV": [-4.63, -3.44]}}, "free_atom's_unpaired_electrons": {"r²SCAN+rVV10": 3.0, "PBEsol": 3.0, "rev-vdW-DF2": 3.0, "HSE06+D3(BJ)": 3.0}, "clean_slab_in_r²SCAN+rVV10": {"band_edges_from_the_vacuum_on_a_2x2_mesh_through_Gamma_eV": [-6.84, -2.35]}, "other_runs": "Those of the lone adatom, the clean slab and the other references are in this pair's record of two atoms, and each smaller cluster's in its own.", "run_times": ["relaxations with a learned potential, and not DFT, 4 runs (111 atoms): 1 to 29 s each on one shared H100.", "search for a cluster's structures on the learned potential PET-MAD-S v1.6.0 (111 atoms): 722 s on 8 vCPUs (Intel Xeon).", "search for a cluster's structures on the learned potential PET-OMat-S v1.0.0 (111 atoms): 412 s on 8 vCPUs (Intel Xeon).", "r²SCAN+rVV10 points of a first look at a cluster, in the DFT code, 5 runs (111 atoms): 161 to 482 s each on 8 vCPUs (AMD EPYC).", "r²SCAN+rVV10 points of a first look at a cluster (first steps chosen on PET-MAD-S v1.6.0, corrected to them), in the DFT code, 4 runs (111 atoms): 198 to 1,077 s each on 8 vCPUs (AMD EPYC, Intel Xeon).", "r²SCAN+rVV10 points of a first look at a cluster (first steps chosen on PET-OMat-S v1.0.0, corrected to them), in the DFT code, 8 runs (111 atoms): 227 to 653 s each on 8 vCPUs (AMD EPYC, AMD EPYC 9755, Intel Xeon).", "r²SCAN+rVV10 points that relax a cluster, in the DFT code, 4 runs (111 atoms): 165 to 452 s each on 8 vCPUs (AMD EPYC, AMD EPYC 9755, Intel Xeon).", "r²SCAN+rVV10 points that relax a cluster (first steps chosen on PET-OMat-S v1.0.0, corrected to them), in the DFT code, 2 runs (111 atoms): 279 to 786 s each on 8 vCPUs (AMD EPYC).", "r²SCAN+rVV10 points that relax a cluster (first steps chosen on PET-MAD-S v1.6.0, corrected to them), in the DFT code, 2 runs (111 atoms): 794 to 3,566 s each on 8 vCPUs (AMD EPYC, AMD EPYC 9755).", "r²SCAN+rVV10 points that relax a cluster, with the search for lower states (first steps chosen on PET-OMat-S v1.0.0, corrected to them), in the DFT code (111 atoms): 1,459 s on 16 vCPUs (Intel Xeon).", "r²SCAN+rVV10 points that relax a cluster, with the search for lower states, in the DFT code (111 atoms): 981 s on 16 vCPUs (AMD EPYC).", "PBEsol points that relax a cluster, with the search for lower states (first steps chosen on PET-OMat-S v1.0.0, corrected to them), in the DFT code (111 atoms): 330 s on 16 vCPUs (AMD EPYC).", "rev-vdW-DF2 points that relax a cluster, with the search for lower states (first steps chosen on PET-OMat-S v1.0.0, corrected to them), in the DFT code (111 atoms): 659 s on 16 vCPUs (Intel Xeon).", "r²SCAN+rVV10 single points of a cluster lifted off its slab, with the search for lower states, in the DFT code, 2 runs (3 atoms): 131 to 288 s each on 8 vCPUs (AMD EPYC 9755, Intel Xeon).", "PBEsol points that relax a cluster, with the search for lower states, in the DFT code (111 atoms): 495 s on 16 vCPUs (Intel Xeon 6975P-C).", "rev-vdW-DF2 points that relax a cluster, with the search for lower states, in the DFT code (111 atoms): 283 s on 16 vCPUs (AMD EPYC)."]}